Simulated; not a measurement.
{"series": "Core-level shifts of the host's atoms around a guest on a site of Sn next to a vacancy of Sn in rutile SnO₂", "what_changes": "the guest and the charge, and with them at times the shape or the kind of site", "about": "These values are gathered from the members' own records, and the series may have further members that aren't given here. A pair of members is compared in the methods that have both. The methods disagree on it if two put it in opposite orders, each by more than any stated margin, and it's otherwise too close to tell if one is within that margin. Signs are counted likewise. A percentage is null where the mean size is within the margin. Agreement between methods doesn't show that they're right.", "quantities": [{"quantity": "the O 1s shift of any O that is bonded to H, or else of the defect's own O, or else of the one whose bonds it changes most, or if our count of bonds finds none, of the one within 5.5 Å that has the largest initial-state shift, against its own site in the perfect crystal (or, if it's on none, the mean of the sites), in eV", "methods_and_checks": ["Each is a ΔSCF shift in VASP, with a whole core hole, on r²SCAN's structure in a cell of 120 sites, and is positive for a higher binding energy. A small v is a vacancy. This method missed its lab check: r²SCAN's shifts of hosts' atoms were a mean 56% off those measured for the same bonds at surfaces, at interfaces and in films, mostly too large at charged defects and too small at neutral ones, and its shifts of guests were 89% off. That of Si–H in silicon had the wrong sign, and no metal's line was checked."], "members": [{"member": "Nb_Sn–v_Sn(-3)", "note": "The O is on or near a site of its own, 1.8 Å from the nearest part of the defect, and has 1 Nb at 1.82 Å and 1 Sn at 2.00 Å.", "r²SCAN": -1.46, "HSE06": -1.47, "PBEsol": -1.39}, {"member": "Sb_Sn–v_Sn(-3)", "note": "The O is on or near a site of its own, 1.9 Å from the nearest part of the defect, and has 1 Sb at 1.89 Å and 1 Sn at 1.97 Å.", "r²SCAN": -1.88, "HSE06": -1.9, "PBEsol": -1.8}, {"member": "Ta_Sn–v_Sn(-3)", "note": "The O is on or near a site of its own, 1.8 Å from the nearest part of the defect, and has 1 Ta at 1.83 Å and 1 Sn at 1.99 Å.", "r²SCAN": -1.54, "HSE06": -1.57, "PBEsol": -1.47}], "agreement": {"margin": 0.1, "all methods": {"on_each_member's_sign": {"agree": 3, "disagree": 0}, "on_each_pair's_order": {"agree": 2, "disagree": 0, "too_close_to_tell": 1}}, "HSE06 against r²SCAN": {"on_each_member's_sign": {"agree": 3, "disagree": 0}, "on_each_pair's_order": {"agree": 2, "disagree": 0, "too_close_to_tell": 1}, "mean_difference": -0.02, "mean_absolute_difference_as_percent_of_the_mean_size": 1.2, "mean_absolute_difference_in_changes_between_members_as_percent_of_their_mean_size": 4.8}, "PBEsol against r²SCAN": {"on_each_member's_sign": {"agree": 3, "disagree": 0}, "on_each_pair's_order": {"agree": 2, "disagree": 0, "too_close_to_tell": 1}, "mean_difference": 0.0733, "mean_absolute_difference_as_percent_of_the_mean_size": 4.5, "mean_absolute_difference_in_changes_between_members_as_percent_of_their_mean_size": 2.4}}}]}